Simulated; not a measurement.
{"film": "amorphous In–Ga–Zn oxide (In:Ga:Zn = 1:1:4)", "defect": "an added N₂ molecule", "series": "N₂ molecules in amorphous In–Ga–Zn oxide (In:Ga:Zn = 1:1:4), from site to site", "method": "Plane-wave PAW DFT in our DFT code, at the one k-point (¼, ¼, ¼) and at the film's own fixed lattice. r²SCAN found the structures, with the middle of a smooth cutoff at 330 eV in the searches and then at 540 eV. HSE06, DD-PBE0 and HISS are single points at those structures, at 510 eV. DD-PBE0 has 1/ε∞ = 0.272 of exact exchange, by the film's calculated ε∞, and HISS is a double range-separated hybrid. An even number of electrons was relaxed without spin, and then tested for a lower magnetic state in r²SCAN, but not in the hybrids. \"HSE06, relaxed\" is no single point, but has each structure converged again in HSE06. At each charge DFT relaxed starting structures about the site. Where a first round of those gave a form of the wanted sort, with an even number of electrons, a learned potential proposed more. The lowest form of that sort was taken, which needn't be the lowest in the cell. Where hops were searched, it then settled, step by step, into any lower minimum that it reaches with its charge kept, either over less than 0.2 eV or, if that minimum is no hop away, by a way no higher than its lowest hop. The film wasn't annealed about it. Only whole, neutral N₂ was searched. The first starts lay within about 3.5 Å of the chosen O, and were followed wherever they relaxed to. No dispersion correction was added, which would lower a molecule's energy in the film. Its turning and rattling are treated as harmonic vibrations, which is crude in a wide void. A formation energy counts from the free molecule at rest. The edges are from a 2×2×2 mesh through Γ. Electrons that spread over more than a quarter of the atoms are the band's, and give no value. Atoms' charges and spins, lengths and harmonic wavenumbers are r²SCAN's, the last with all but the defect's own atoms held. A free energy adds the ideal gases, those atoms' modes and an O₂'s spin states, less the chosen O's three modes for each O of the film that those atoms include or replace, and no other change in the film's vibrations or edges. To see whether the glass itself had relaxed, each of r²SCAN's forms was undone and relaxed, which can miss a gain. A form one hop away wasn't, and may include one. It's the end of a hop that was recorded, and others may end lower. In, Ga and Zn count as bonded to O, F or N within 2.65, 2.35 and 2.5 Å, and to Cl within 0.35 more. Two anions are bonded within 2.1 Å, or 2.3 with Cl. A metal's count of O leaves out an added O₂. Its bond to O is broken or made if it passes that length by 0.15 Å on both sides. Coordinates are in Å from the middle of the defect's anions, or from the O that has most of a lone hole, as are a form's distances to the chosen site and to other forms. The film's change leaves out any atom that is added or taken out, with its bonds.", "film's_making": "The film is modelled by 6 cubic, periodic and stoichiometric cells of 156 atoms, with no surface and no hydrogen of their own. A learned potential cooled each from a melt, at 10 K/ps from 1,900 to 700 K, at no pressure. 2 more of this film's cells were dropped for beginning to crystallise. r²SCAN relaxed the cells to zero pressure, though a cube keeps a shear stress of about 1 GPa, and aged them: it put a vacancy (neutral, and +2) or a proton at each O, or a hydride beside each metal atom, relaxed, undid that and relaxed again, and kept any form that was over 0.04 eV lower with no O–O or metal–metal bond. A wider search can still find lower ones. A sputtered or ALD film isn't made so, and its structure may differ.", "known_errors": "At 30 sites of ten such defects in three compositions, r²SCAN's search was repeated with up to twice the starts and other random shakes. Of their 55 forms, 51 kept their energy within 0.05 eV. The other four differed by 0.3 to 0.5 eV (20 to 35% of r²SCAN's mean gap), two each way, so a search can miss a lower form. In cells four times as large, relaxed again in r²SCAN at the lower cutoff and with no new search, 55 formation energies moved by 0.13 eV, and 39 levels by 0.12 (root mean squares; both about 9% of that gap). Those of charged added O, of two holes and of two trapped electrons moved by up to 0.5. At the same structures, 16 r²SCAN levels differed in VASP by 0.04 eV, and 47 formation energies by 0.08 (root mean squares; 3 and 6% of that gap).", "lab_check": "No energy or level of this defect in an amorphous film was compared with a measurement, so those and their trends with composition are unchecked.", "cell": {"atoms": "In12 Ga12 Zn48 O84", "side_Å": 12.46, "film's_density_g/cm³": 5.7}, "site": "cell 3, site 151, an O that was chosen beside its cell's widest void", "cell's_gap_eV": {"r²SCAN": 1.22, "HSE06": 2.38, "DD-PBE0": 3.29, "HISS": 3.27, "HSE06, relaxed": 2.44}, "charges": [{"charge": "0", "starting_structures": "27", "it_is": "an N₂ molecule", "bonds": ["N–N at 1.097 Å"], "its_anions": [{"atom": "N", "its_metals_(and_how_many_O_each_has)": "none", "Bader_charge_e": -0.01}, {"atom": "N", "its_metals_(and_how_many_O_each_has)": "none", "Bader_charge_e": -0.1}], "from_the_chosen_site_Å": 3.06, "film's_change": {"furthest_move": "O by 0.15 Å"}, "its_own_atoms'_wavenumbers_cm⁻¹": [2349, 253, 249, 197, 173, 116], "formation_energy_eV": {"r²SCAN": 0.82, "HSE06": 1.24, "DD-PBE0": 1.21, "HISS": 1.13, "HSE06, relaxed": 1.24}, "to_add_for_a_free_energy_eV": {"against": "1 bar of N₂", "100 °C": 0.6}}], "note_on_the_runs": "A run of rough relaxations has up to four, with the time of all and the steps of the longest.", "run_times": ["rough r²SCAN relaxations of a search, in our DFT code, 8 runs (156 to 158 atoms): 75 to 2,043 s each on 4 vCPUs (AMD EPYC, Intel Xeon).", "relaxations with a learned potential, and not DFT (158 atoms): 3 s on one shared H100.", "r²SCAN relaxation and single point, in our DFT code (158 atoms): 221 s on 8 vCPUs (Intel Xeon).", "single points in HSE06, DD-PBE0, HISS, with the search for lower states, in our DFT code (158 atoms): 46 s on one H100.", "HSE06 relaxation and single point, in our DFT code (158 atoms): 22 s on one H100.", "r²SCAN force constants by finite differences, in our DFT code, 2 runs (156 to 158 atoms): 176 to 349 s each on 8 vCPUs (AMD EPYC).", "the molecule N₂ in each method, with its modes, in our DFT code (2 atoms): 216 s on 8 vCPUs (Intel Xeon).", "rough r²SCAN relaxations of a search, in our DFT code (156 atoms): 44 s on 8 vCPUs (AMD EPYC).", "r²SCAN relaxation and single point, in our DFT code (156 atoms): 13 s on one H200.", "single points in HSE06, DD-PBE0, HISS, with the search for lower states, in our DFT code (156 atoms): 42 s on one H200.", "HSE06 relaxation and single point, in our DFT code (156 atoms): 19 s on one H200.", "single points in r²SCAN, HSE06, DD-PBE0, HISS, with the search for lower states, in our DFT code (156 atoms): 111 s on one H200.", "single points in HSE06, with the search for lower states, in our DFT code (156 atoms): 31 s on one H200."]}